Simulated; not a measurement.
{"title": "Ordered monolayers of R–SiMe₂(NMe₂) (R = octyl) on hydroxylated α-Al₂O₃(0001), with 15.3 bridging OH per nm²", "method": "Plane-wave PAW DFT in VASP 6.6.1, at 0 K with no vibrations. rev-vdW-DF2 relaxed the structures, and r²SCAN+rVV10, optB88-vdW and BEEF-vdW are single points on those. The three vdW-DFs use VASP's recommended PAW datasets at 500 eV, and r²SCAN+rVV10 harder ones at 600 eV. The single points have real-space projectors, a dipole correction and on a metal a finer mesh of k-points than the relaxations. Smearing is Gaussian, of 0.15 eV on a metal and otherwise 0.03, and energies are extrapolated to none. At each density, rigid molecules with extended chains were packed from random starts, the learned potential PET-MAD-S with D3 relaxed and varied the best of those, and DFT relaxed the lowest few. The free molecule is the lowest of up to four conformers, with its chain extended.", "known_errors": "This kind of calculation missed our marks against measured monolayers, each of which was compared at its measured density, or else at the one with the lowest energy per molecule. For 33 layers the change of work function was off by 0.5 to 0.6 eV (69 to 87%, by the functional), mostly too negative, which is about as poor as guessing one value. Only 8 of those were measured from a clean face, and there rev-vdW-DF2 was off by 0.4 eV (56%). The tilts of 22 were off by 23° (109%), mostly too large. The thicknesses of 13 were off by 18%, and the densities of 18 by 19%, both mostly too small. The energies are unchecked. A second, harder search of 55 random layers found a packing over 0.1 eV lower for 3 of them, by up to 0.3 eV (16%). It moved their changes of work function, which depend strongly on the packing, by about 0.14 eV (12%) on average, and by up to 1.6 eV. Finer k-points moved 16 layers' energies by at most 0.02 eV (0.3% on average). The layer is a perfect crystal with at most three molecules in its cell, on a flat face. So small a cell can space the heads unevenly, which overstates a layer's crowding. A real layer has disordered chains, domains and pinholes, and may rebuild the face, as thiolates do on Cu, Ag and Au by binding adatoms. The search started from the stated form of the head, with acidic protons free to move, so another form may be lower. No barrier to forming the layer, or to its falling apart, was calculated. The energies leave out the entropy that a gas loses on binding, and any solvent, so they don't by themselves say which density forms. ", "face": {"name": "hydroxylated α-Al₂O₃(0001), with 15.3 bridging OH per nm²", "made": "The slab was cut from the bulk crystal, with 4 Al–O₃–Al layers, of which the lowest is held. Each outer Al was replaced by three H. Its back is bare and relaxed. It keeps the lattice constants of r²SCAN+rVV10, and was relaxed again in each layer's own cell."}, "molecule": {"formula": "C₁₂H₂₉NSi", "smiles": "CN(C)[Si](C)(C)CCCCCCCC", "R": "octyl"}, "equation": "O–H* + R–SiMe₂(NMe₂) → O–SiMe₂R* + HNMe₂", "notation": "* marks what is on the face, and a negative energy is downhill from the clean face and the gas. A tilt is from the face's normal, and the thickness runs from the clean face's highest atom to each molecule's highest, both other than H, and is averaged over the cell's molecules. The change of work function is that of the vacuum level over the face, against that under the slab. It leaves out band bending.", "layers": [{"molecules_per_nm²": 3.41, "area_per_molecule_Å²": 29.3, "molecules_in_the_cell": 2, "k_points": "3×3", "energy_of_the_equation_per_molecule_eV": {"rev-vdW-DF2": 0.08, "r²SCAN+rVV10": -0.02, "optB88-vdW": -0.22, "BEEF-vdW": 0.65}, "energy_per_area_in_rev-vdW-DF2_eV_per_nm²": 0.3, "change_of_work_function_eV": {"rev-vdW-DF2": 0.49, "r²SCAN+rVV10": 0.55, "optB88-vdW": 0.5, "BEEF-vdW": 0.53}, "tilt_of_each_tail_degrees": [30, 21], "thickness_Å": 11.1, "gauche_bonds_within_the_cell's_tails": 0, "each_molecule's_bonds_to_the_face_Å": ["Si–O 1.67", "Si–O 1.68"], "packings_relaxed_with_the_potential": 80, "DFT's_other_packings_above_it_eV_per_molecule": [0.06, 0.1]}, {"molecules_per_nm²": 2.56, "area_per_molecule_Å²": 39.1, "molecules_in_the_cell": 2, "k_points": "2×2", "energy_of_the_equation_per_molecule_eV": {"rev-vdW-DF2": -0.77, "r²SCAN+rVV10": -0.84, "optB88-vdW": -1.09, "BEEF-vdW": -0.42}, "energy_per_area_in_rev-vdW-DF2_eV_per_nm²": -2.0, "change_of_work_function_eV": {"rev-vdW-DF2": 0.32, "r²SCAN+rVV10": 0.37, "optB88-vdW": 0.33, "BEEF-vdW": 0.36}, "tilt_of_each_tail_degrees": [33, 39], "thickness_Å": 9.9, "gauche_bonds_within_the_cell's_tails": 0, "each_molecule's_bonds_to_the_face_Å": ["Si–O 1.67", "Si–O 1.68"], "packings_relaxed_with_the_potential": 80, "DFT's_other_packings_above_it_eV_per_molecule": [0.05, 0.11]}, {"molecules_per_nm²": 2.04, "area_per_molecule_Å²": 48.9, "molecules_in_the_cell": 2, "k_points": "2×2", "energy_of_the_equation_per_molecule_eV": {"rev-vdW-DF2": -0.76, "r²SCAN+rVV10": -0.82, "optB88-vdW": -1.11, "BEEF-vdW": -0.47}, "energy_per_area_in_rev-vdW-DF2_eV_per_nm²": -1.6, "change_of_work_function_eV": {"rev-vdW-DF2": 0.6, "r²SCAN+rVV10": 0.64, "optB88-vdW": 0.6, "BEEF-vdW": 0.63}, "tilt_of_each_tail_degrees": [60, 52], "thickness_Å": 7.7, "gauche_bonds_within_the_cell's_tails": 0, "each_molecule's_bonds_to_the_face_Å": ["Si–O 1.69", "Si–O 1.68"], "packings_relaxed_with_the_potential": 80, "DFT's_other_packings_above_it_eV_per_molecule": [0.07, 0.07]}], "between_the_densities": {"molecules_per_nm²_with_the_lowest_energy_per_molecule": {"rev-vdW-DF2": 2.56, "r²SCAN+rVV10": 2.56, "optB88-vdW": 2.04, "BEEF-vdW": 2.04}, "one_density_is_within_0.05_eV_of_the_lowest_in_every_method": true, "energy_of_each_added_molecule_eV": {"from 2.04 to 2.56 per nm²": {"rev-vdW-DF2": -0.8, "r²SCAN+rVV10": -0.9, "optB88-vdW": -1.0, "BEEF-vdW": -0.2}, "from 2.56 to 3.41 per nm²": {"rev-vdW-DF2": 2.6, "r²SCAN+rVV10": 2.4, "optB88-vdW": 2.4, "BEEF-vdW": 3.8}}, "note": "An added molecule's energy is a small difference between two layers, which magnifies their errors several times."}, "structure_of_one_layer": {"molecules_per_nm²": 2.56, "cell_Å": [[-8.983, 3.112, 0.0], [-2.695, -7.779, 0.0], [0.0, 0.0, 42.0]], "atoms_Å": ["Al -8.08 -1.56 1.00 held", "O -5.17 -2.52 1.14 held", "O -4.21 -0.10 1.14 held", "O -6.79 -0.49 1.14 held", "Al -7.19 1.04 2.00 held", "Al -5.39 -1.04 2.30", "O -7.46 2.49 3.29", "O -8.31 0.07 3.30", "O -5.78 0.55 3.30", "Al -8.09 -1.55 4.19", "Al -7.18 1.04 4.64", "O -8.71 1.69 5.47", "O -6.98 -0.60 5.49", "O -5.87 2.02 5.50", "Al -5.39 -1.04 6.41", "Al -7.18 -6.22 6.81", "O -5.68 0.45 7.63", "H -5.43 0.15 8.52", "O -6.53 -2.02 7.56", "H -6.30 -1.95 8.50", "O -4.01 -1.55 7.66", "H -3.22 -0.95 7.67", "Al -3.59 -3.11 1.00 held", "O -9.66 -0.97 1.14 held", "O -8.71 1.45 1.14 held", "O -2.29 -2.04 1.14 held", "Al -2.69 -0.52 2.00 held", "Al -0.90 -2.59 2.30", "O -2.98 0.94 3.30", "O -3.81 -1.49 3.29", "O -1.30 -0.99 3.29", "Al -3.60 -3.11 4.17", "Al -2.69 -0.51 4.64", "O -4.20 0.12 5.52", "O -2.47 -2.15 5.48", "O -1.40 0.49 5.52", "Al -9.87 0.52 6.41", "Al -2.71 -7.75 6.75", "O -1.17 -1.10 7.62", "H -0.84 -1.38 8.49", "O -2.07 -3.57 7.61", "H -1.91 -3.32 8.53", "O -8.48 0.03 7.65", "H -7.70 0.64 7.64", "Al -4.49 1.56 1.00 held", "O -4.27 -7.19 1.14 held", "O -3.32 -4.77 1.14 held", "O -5.89 -5.15 1.14 held", "Al -6.29 -3.63 2.00 held", "Al -4.49 -5.70 2.30", "O -6.58 -2.18 3.30", "O -7.40 -4.60 3.31", "O -4.89 -4.12 3.29", "Al -4.49 1.55 4.19", "Al -6.30 -3.63 4.65", "O -7.84 -2.99 5.53", "O -6.06 -5.27 5.54", "O -4.98 -2.62 5.47", "Al -4.48 -5.69 6.47", "Al -3.61 -3.08 6.75", "O -4.76 -4.19 7.62", "H -4.48 -4.42 8.52", "O -5.70 -6.61 7.88", "O -3.10 -6.22 7.67", "H -2.36 -5.56 7.67", "Al 0.00 0.00 1.00 held", "O -8.76 -5.63 1.14 held", "O -7.81 -3.21 1.14 held", "O -10.38 -3.60 1.14 held", "Al -1.80 -5.19 2.00 held", "Al -8.98 -4.15 2.30", "O -2.08 -3.73 3.29", "O -2.91 -6.16 3.30", "O -9.38 -2.55 3.30", "Al -8.98 3.11 4.17", "Al -1.80 -5.18 4.64", "O -3.32 -4.55 5.50", "O -10.55 -3.69 5.51", "O -9.48 -1.09 5.52", "Al -8.98 -4.17 6.45", "Al -8.12 -1.55 6.81", "O -9.18 -2.62 7.90", "O -10.15 -5.13 7.58", "H -10.00 -4.93 8.52", "O -7.60 -4.66 7.64", "H -6.85 -4.02 7.64", "Si -9.11 -2.62 9.57", "C -9.72 -1.01 10.37", "C -7.37 -2.82 10.28", "C -10.14 -4.00 10.38", "C -10.20 -3.90 11.92", "C -11.03 -5.02 12.55", "C -10.99 -5.07 14.07", "C -11.88 -6.17 14.64", "C -11.83 -6.30 16.16", "C -12.76 -7.38 16.72", "C -12.65 -7.55 18.23", "H -9.21 -0.15 9.90", "H -10.81 -0.86 10.35", "H -9.43 -1.02 11.44", "H -6.78 -3.58 9.75", "H -6.82 -1.86 10.29", "H -7.45 -3.12 11.33", "H -9.71 -5.00 10.17", "H -11.16 -4.00 9.97", "H -9.18 -3.93 12.34", "H -10.63 -2.93 12.22", "H -10.69 -6.00 12.14", "H -12.09 -4.92 12.23", "H -9.94 -5.24 14.41", "H -11.29 -4.09 14.49", "H -12.93 -5.98 14.33", "H -11.60 -7.14 14.19", "H -10.79 -6.52 16.48", "H -12.08 -5.32 16.63", "H -13.80 -7.13 16.44", "H -12.53 -8.34 16.21", "H -13.31 -8.35 18.60", "H -11.62 -7.81 18.52", "H -12.92 -6.62 18.75", "Si -5.61 -6.66 9.56", "C -4.46 -5.39 10.38", "C -5.07 -8.32 10.27", "C -7.29 -6.29 10.37", "C -8.12 -7.47 10.93", "C -8.07 -7.55 12.46", "C -8.91 -8.70 13.02", "C -8.96 -8.78 14.55", "C -9.92 -9.87 15.02", "C -10.01 -10.02 16.54", "C -11.04 -11.06 16.98", "H -3.44 -5.39 9.98", "H -4.85 -4.36 10.40", "H -4.39 -5.70 11.44", "H -5.59 -9.18 9.81", "H -3.98 -8.49 10.22", "H -5.32 -8.32 11.35", "H -7.87 -5.70 9.65", "H -7.07 -5.60 11.20", "H -9.18 -7.36 10.63", "H -7.78 -8.44 10.52", "H -8.43 -6.59 12.88", "H -7.02 -7.66 12.79", "H -9.95 -8.60 12.64", "H -8.53 -9.66 12.62", "H -7.95 -8.98 14.95", "H -9.27 -7.81 14.96", "H -10.93 -9.66 14.62", "H -9.62 -10.84 14.58", "H -9.01 -10.30 16.94", "H -10.25 -9.04 16.99", "H -11.09 -11.15 18.07", "H -12.05 -10.78 16.62", "H -10.81 -12.05 16.56"]}, "run_times": ["rev-vdW-DF2 relaxation of a molecule in VASP, with the learned potential PET-MAD-S choosing the steps, 4 runs (43 atoms): 405 to 724 s each on 32 vCPUs (AMD EPYC).", "single points of a molecule in VASP, in rev-vdW-DF2, optB88-vdW, BEEF-vdW (43 atoms): 552 s on 32 vCPUs (AMD EPYC).", "single points of a molecule in VASP, in r²SCAN+rVV10 (43 atoms): 571 s on 32 vCPUs (AMD EPYC).", "rev-vdW-DF2 relaxation of a molecule in VASP, with the learned potential PET-MAD-S choosing the steps (10 atoms): 458 s on 8 vCPUs (AMD EPYC).", "single points of a molecule in VASP, in rev-vdW-DF2, optB88-vdW, BEEF-vdW (10 atoms): 708 s on 8 vCPUs (AMD EPYC).", "single points of a molecule in VASP, in r²SCAN+rVV10 (10 atoms): 599 s on 8 vCPUs (AMD EPYC).", "search over packings with the learned potential PET-MAD-S and D3, 3 runs (132 to 176 atoms): 864 to 1,379 s each on 32 vCPUs (AMD EPYC, Intel Xeon).", "rev-vdW-DF2 relaxation in VASP, with the learned potential PET-MAD-S choosing the steps, 16 runs (66 to 176 atoms): 859 to 8,729 s each on 32 vCPUs (AMD EPYC, Intel Xeon).", "single points in VASP, in rev-vdW-DF2, optB88-vdW, BEEF-vdW, 6 runs (66 to 176 atoms): 814 to 1,459 s each on 32 vCPUs (AMD EPYC, Intel Xeon).", "single points in VASP, in r²SCAN+rVV10, 6 runs (66 to 176 atoms): 854 to 3,231 s each on 32 vCPUs (AMD EPYC, Intel Xeon).", "single points in VASP, in rev-vdW-DF2, with spin, 3 runs (132 to 176 atoms): 914 to 1,287 s each on 32 vCPUs (AMD EPYC)."]}